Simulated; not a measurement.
{"material": "amorphous Si₇₉Mg₂₁ oxynitride with 8% N", "family": "silicate, aluminate and oxynitride glasses", "design": {"Al": 0, "Mg": 21, "Sr": 0, "La": 0, "Y": 0, "Sc": 0, "Ta": 0, "Ti": 0, "nitrogen": 8}, "nominal_atomic_percent": {"Si": 29.03, "Mg": 7.72, "O": 58.19, "N": 5.06}, "method": "One small cell of this glass, which a learned potential quenched from the melt. r²SCAN in the DFT code relaxed the atoms without spin, in a cell whose volume the potential had set, and HSE06 was run on the result. A gap lies between a cell's highest filled and lowest empty levels at Γ, so tail and defect states count. The formation energy is from the elements' crystals and O₂ and N₂ molecules, with no correction. The quench is many orders of magnitude faster than any real melt's, and the glass has no hydrogen or pores, so a deposited film may be denser or lighter. This composition may crystallise, unmix or lose nitrogen when it is really melted.", "check_against_measurements": "None of these values has been checked against measurements.", "atoms_in_the_cell": {"Mg": 6, "N": 4, "O": 46, "Si": 23}, "shows_crystalline_order": false, "formation_energy_ev_per_atom": -2.738, "r2scan_gap_ev": 4.055, "hse06_gap_ev": 5.032, "relaxation": {"converged": true, "steps": 6, "energy_change_ev": -0.105, "largest_force_left_ev_per_angstrom": 0.048}, "structure_from_the_learned_potential": {"cubic_cell_side_angstrom": 10.276, "positions_angstrom": {"Mg": [[5.891, 7.485, 9.76], [8.192, 4.756, 10.03], [9.623, 5.549, 3.22], [3.613, 1.51, 4.221], [8.931, 7.327, 0.768], [4.092, 0.912, 7.414]], "N": [[5.966, 0.757, 0.927], [3.21, 9.054, 6.633], [7.969, 4.688, 4.034], [2.357, 2.487, 8.85]], "O": [[9.858, 2.007, 5.154], [7.26, 0.569, 8.968], [7.811, 8.603, 7.505], [7.558, 6.16, 6.363], [1.919, 0.655, 5.094], [9.692, 6.771, 7.607], [1.027, 5.175, 3.932], [1.134, 4.803, 8.129], [4.164, 9.055, 0.793], [0.805, 9.221, 6.845], [1.727, 7.355, 8.624], [3.215, 1.223, 0.662], [3.128, 4.669, 2.357], [4.186, 4.112, 0.033], [1.68, 3.011, 6.311], [5.004, 2.001, 8.922], [2.004, 2.757, 3.798], [4.084, 4.139, 7.63], [8.181, 3.57, 6.532], [7.109, 8.426, 0.722], [6.636, 9.409, 3.09], [6.598, 6.818, 3.336], [2.351, 10.064, 8.924], [7.448, 6.398, 9.048], [5.575, 8.237, 5.329], [4.172, 0.384, 2.937], [0.563, 1.088, 0.211], [10.005, 5.857, 10.027], [3.457, 4.569, 4.987], [7.211, 3.083, 9.959], [4.416, 6.519, 0.898], [5.726, 4.593, 2.195], [8.113, 5.55, 1.566], [8.553, 0.302, 1.505], [5.869, 4.33, 5.699], [5.669, 10.045, 7.079], [8.107, 0.851, 6.594], [4.323, 7.906, 3.164], [1.515, 8.427, 4.319], [0.66, 9.808, 2.293], [9.932, 8.842, 0.004], [4.287, 2.176, 5.898], [2.122, 7.618, 1.86], [10.035, 2.381, 7.831], [9.888, 7.394, 2.64], [5.06, 7.686, 8.042]], "Si": [[4.369, 0.34, 1.378], [1.848, 9.347, 5.576], [1.166, 3.23, 7.843], [1.973, 8.803, 7.947], [7.27, 10.12, 7.544], [0.5, 6.217, 8.671], [3.699, 7.794, 1.699], [3.915, 3.27, 8.985], [4.886, 8.562, 6.751], [7.097, 9.83, 1.54], [2.378, 4.421, 3.779], [4.376, 4.924, 1.394], [5.822, 8.148, 3.742], [4.418, 3.804, 6.059], [8.082, 6.979, 7.65], [10.025, 10.114, 0.943], [0.934, 8.279, 2.784], [6.447, 1.705, 9.833], [8.995, 2.198, 6.556], [7.055, 5.355, 2.804], [2.036, 1.12, 9.855], [7.436, 4.715, 5.612], [1.166, 2.131, 5.071]]}}, "structure_relaxed_by_dft": {"cubic_cell_side_angstrom": 10.276, "positions_angstrom": {"Mg": [[5.904, 7.467, 9.752], [8.2, 4.749, 10.056], [9.626, 5.61, 3.271], [3.659, 1.532, 4.193], [8.925, 7.323, 0.768], [4.114, 0.907, 7.391]], "N": [[5.951, 0.75, 0.928], [3.226, 9.047, 6.628], [7.965, 4.69, 4.037], [2.345, 2.489, 8.852]], "O": [[9.891, 2.015, 5.161], [7.263, 0.579, 8.969], [7.804, 8.6, 7.524], [7.55, 6.164, 6.368], [1.958, 0.664, 5.103], [9.696, 6.777, 7.6], [1.028, 5.184, 3.977], [1.119, 4.817, 8.118], [4.148, 9.034, 0.782], [0.82, 9.229, 6.829], [1.726, 7.37, 8.622], [3.203, 1.209, 0.645], [3.114, 4.664, 2.379], [4.185, 4.086, 0.052], [1.699, 3.026, 6.315], [4.999, 1.99, 8.918], [2.042, 2.759, 3.818], [4.074, 4.142, 7.654], [8.194, 3.585, 6.529], [7.1, 8.429, 0.707], [6.595, 9.409, 3.077], [6.592, 6.814, 3.305], [2.352, 10.066, 8.906], [7.478, 6.4, 9.054], [5.582, 8.21, 5.32], [4.099, 0.341, 2.917], [0.527, 1.076, 0.175], [10.013, 5.863, 10.035], [3.472, 4.591, 5.0], [7.219, 3.073, 9.977], [4.391, 6.509, 0.9], [5.726, 4.581, 2.189], [8.109, 5.564, 1.573], [8.546, 0.274, 1.513], [5.869, 4.32, 5.737], [5.688, 10.039, 7.072], [8.125, 0.857, 6.594], [4.301, 7.89, 3.166], [1.511, 8.443, 4.311], [0.686, 9.827, 2.257], [9.924, 8.828, 0.002], [4.291, 2.19, 5.897], [2.101, 7.614, 1.857], [10.041, 2.4, 7.822], [9.875, 7.432, 2.641], [5.064, 7.667, 8.032]], "Si": [[4.354, 0.313, 1.368], [1.857, 9.353, 5.562], [1.168, 3.247, 7.832], [1.977, 8.804, 7.933], [7.291, 10.122, 7.546], [0.496, 6.234, 8.679], [3.676, 7.785, 1.701], [3.911, 3.253, 8.996], [4.908, 8.546, 6.744], [7.086, 9.817, 1.541], [2.376, 4.438, 3.811], [4.366, 4.927, 1.414], [5.811, 8.131, 3.72], [4.411, 3.816, 6.08], [8.088, 6.976, 7.654], [10.013, 10.097, 0.928], [0.924, 8.304, 2.772], [6.454, 1.703, 9.847], [9.006, 2.211, 6.546], [7.058, 5.347, 2.799], [2.011, 1.108, 9.848], [7.43, 4.72, 5.61], [1.198, 2.131, 5.079]]}}, "run_times": ["a learned potential's quench at 7 K/ps in LAMMPS, 4 melts to a run, 4 runs (400 atoms): 4,902 to 4,973 s each on 4 vCPUs (AMD EPYC).", "a learned potential's quench of 6 small cells in LAMMPS (79 atoms): 225 s on 4 vCPUs (AMD EPYC).", "r²SCAN relaxation, 6 runs (79 atoms): 14 to 69 s each on 16 vCPUs (AMD EPYC, Intel Xeon).", "r²SCAN single point, 6 runs (79 atoms): 6 to 14 s each on 16 vCPUs (AMD EPYC, Intel Xeon).", "HSE06 single point, 6 runs (79 atoms): 14 to 55 s each on 16 vCPUs (AMD EPYC, Intel Xeon)."]}